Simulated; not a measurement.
{"material": "I4₁/amd HfSiO₄(100) on Pnma SrH₂(001)", "family": "junctions of semiconductors and insulators", "design": {"substrate": "SrH2", "film": "HfSiO4", "fit": 1}, "method": "One abrupt interface between two stoichiometric slabs in vacuum, at 0 K, with the film strained to the substrate. Indices are on the axes of each space group's standard setting. Each crystal was relaxed beforehand in r²SCAN+rVV10 in VASP. The learned potential PET-MAD ranked its faces and endings, and with D3 chose the arrangement, and but for magnetic metals and some other magnets set the film's thinning and inner displacements and each slab's far face, which DFT holds as they are. r²SCAN+rVV10 in our DFT code (PAW, 480 eV, dipole correction) relaxed up to 6 Å on each side of the interface, and the same atoms of each slab alone, for up to three pairs of endings. The values are those of the pair with the highest work of separation less the cost of its two cuts, which is the potential's less what the bare slabs gain in DFT. Band edges are those of the unstrained bulk crystals in HSE06, plus any spin–orbit shift from r²SCAN in VASP, lined up by the atoms' potentials in each slab's middle, and followed to the interface along any field there.", "check_against_measurements": {"summary": "The valence offsets were compared with published measurements on 103 pairs, whatever face was measured, and the conduction offsets on 40, many of them derived from measured gaps. They were 0.91 and 0.93 eV off (root mean square). Half of the valence offsets were within 0.38 eV, but 19 missed by over 1 eV, and the worst by 3.9 eV. Sorted afterwards, those with a face that is said to be made neutral by a partly filled plane, or with a warning of a field, did no better than predicting no change, and those with a gap of over 6 eV were about 1.2 eV off. The work and the dipole are unchecked. About a fifth of the library was added after this comparison: most of its magnets, ordered alloys and semimetals, every crystal of over 24 atoms, and those with Pr, Nd or a noble gas.", "properties": {"valence offset": {"bar": "missed, with a mean error in a change of 0.92 eV, against a bar of 0.35 and 1.76 for predicting no change", "least_change_taken_as_resolved": "0.95 eV"}, "conduction offset": {"bar": "missed, with a mean error in a change of 0.70 eV, against a bar of 0.35 and 1.42 for predicting no change", "least_change_taken_as_resolved": "0.95 eV"}}}, "warnings": ["Nothing tests how far the two crystals would react in time, or whether this interface could be grown. Other faces, endings or oxygen contents can give very different values."], "caution": "Some of these results are doubtful; see the notes after them.", "substrate": {"formula": "SrH2", "space_group": "Pnma", "lattice_lengths_A": [6.319, 3.831, 7.287], "face": "(001)", "cells_in_the_ending": 1, "outer_planes_before_relaxing": "H, Sr at 0.5 Å, H at 0.8 Å, H at 1.8 Å", "on_the_relaxed_bare_face": "each element's outermost atom lies at a depth of 0.0 Å for H and 0.4 Å for Sr", "hse06_gap_eV": 4.21, "r2scan_rvv10_gap_without_spin_orbit_coupling_eV": 3.66, "spin_orbit_coupling_included": true, "bare_ionisation_energy_eV": 5.0, "bare_electron_affinity_eV": 0.79}, "film": {"formula": "HfSiO4", "space_group": "I4_1/amd", "lattice_lengths_A": [6.557, 6.557, 5.963], "face": "(100)", "cells_in_the_ending": 1, "outer_planes_before_relaxing": "O₂, Hf₂Si₂O₄ at 1.2 Å, O₂ at 2.4 Å", "on_the_relaxed_bare_face": "each element's outermost atom lies at a depth of 0.0 Å for O, 1.1 Å for Si and 1.3 Å for Hf", "note": "The lattice lengths are the unstrained crystal's, and the bare levels the strained film's.", "hse06_gap_eV": 7.29, "r2scan_rvv10_gap_without_spin_orbit_coupling_eV": 6.06, "spin_orbit_coupling_included": true, "bare_ionisation_energy_eV": 9.38, "bare_electron_affinity_eV": 2.09}, "fit": "2 cells of HfSiO₄(100) on 3 of SrH₂(001), with [010] along [100], in 72.6 Å² and 234 atoms; the film is strained by −3.6% and −3.6% in the plane and +2.0% along its normal", "values": {"valence_offset_eV": -2.91, "conduction_offset_eV": 0.17, "work_of_separation_J_per_m2": 0.87, "shortest_distance_across_A": 1.96, "interface_dipole_eV": 1.47, "alignment": "straddling (type I), with the lower conduction edge in SrH₂ and the higher valence edge in SrH₂"}, "standard_errors": {}, "definitions": {"valence_offset_eV": "The film's valence edge less the substrate's.", "conduction_offset_eV": "The film's conduction edge less the substrate's.", "work_of_separation_J_per_m2": "The energy to part the interface into two relaxed slabs, with the film still strained.", "shortest_distance_across_A": "The shortest distance between an atom of the substrate and one of the film.", "interface_dipole_eV": "How far joining raises the film's levels against the substrate's, from where a common vacuum level puts them."}, "search": ["the learned potential PET-MAD, with D3's dispersion, relaxed 32 placings, and has a work of separation of 0.96 J/m² for this one", "SrH₂ ends, before relaxing and in one cell of its face, in H, Sr at 0.5 Å, H at 0.8 Å, H at 1.8 Å", "HfSiO₄ ends, before relaxing and in one cell of its face, in O₂, Hf₂Si₂O₄ at 1.2 Å, O₂ at 2.4 Å"], "other_endings": [], "bonding": "shortest distance across 1.96 Å (Hf–H, the film's atom first); contacts within 1.17 times their covalent radii and 0.7 Å of both atoms' shortest: Hf–H 2.8 per nm² at 1.96–1.97 Å, O–Sr 8.3 per nm² at 2.42–2.98 Å", "structure": {"cell_A": [[0.0, 6.319, 0.0], [-11.494, 0.0, 0.0], [0.0, 0.0, 50.4]], "symbols": "H Sr H H Sr H H Sr H H Sr H H Sr H H Sr H H Sr H H Sr H H Sr H H Sr H H Sr H H Sr H H Sr H H Sr H H Sr H H Sr H H Sr H H Sr H H Sr H H Sr H H Sr H H Sr H H Sr H H Sr H H Sr H H Sr H H Sr H H Sr H H Sr H H Sr H O O Hf Hf Si Si O O O O O O O O Hf Hf Si Si O O O O O O O O Hf Hf Si Si O O O O O O O O Hf Hf Si Si O O O O O O O O Hf Hf Si Si O O O O O O O O Hf Hf Si Si O O O O O O O O Hf Hf Si Si O O O O O O O O Hf Hf Si Si O O O O O O O O Hf Hf Si Si O O O O O O O O Hf Hf Si Si O O O O O O O O Hf Hf Si Si O O O O O O O O Hf Hf Si Si O O O O O O", "substrate_atoms": 90, "positions_from_the_learned_potential_A": [[-6.7, 6.11, 6.55], [-4.79, 4.75, 6.94], [-4.79, 2.34, 7.0], [-6.71, 4.01, 8.18], [-6.7, 1.61, 8.34], [-4.79, 6.15, 8.97], [-4.79, 3.0, 9.97], [-6.7, 4.8, 10.44], [-6.7, 0.93, 10.71], [-4.79, 5.4, 11.74], [-4.79, 1.51, 12.04], [-6.7, 3.33, 12.52], [-6.7, 0.17, 13.57], [-4.79, 4.67, 14.04], [-4.79, 2.24, 14.35], [-6.7, 4.08, 15.38], [-6.7, 1.65, 15.68], [-4.79, 6.15, 16.16], [-4.79, 2.99, 17.21], [-6.7, 4.81, 17.69], [-6.7, 0.92, 17.99], [-4.81, 5.38, 18.97], [-4.8, 1.5, 19.32], [-6.7, 3.29, 19.72], [-6.71, 0.25, 20.79], [-4.79, 4.66, 21.29], [-4.78, 2.2, 21.68], [-6.78, 4.14, 22.34], [-6.78, 1.79, 22.86], [-3.85, 0.23, 24.12], [-2.87, 6.11, 6.55], [-0.96, 4.75, 6.94], [-0.96, 2.34, 7.0], [-2.87, 4.01, 8.18], [-2.87, 1.61, 8.34], [-0.96, 6.15, 8.97], [-0.96, 3.0, 9.97], [-2.87, 4.8, 10.44], [-2.87, 0.93, 10.71], [-0.96, 5.4, 11.74], [-0.96, 1.51, 12.04], [-2.87, 3.33, 12.52], [-2.87, 0.17, 13.57], [-0.96, 4.67, 14.04], [-0.96, 2.24, 14.35], [-2.87, 4.08, 15.38], [-2.87, 1.65, 15.68], [-0.96, 6.15, 16.16], [-0.96, 2.99, 17.21], [-2.87, 4.81, 17.69], [-2.87, 0.92, 17.99], [-0.96, 5.39, 19.02], [-0.94, 1.5, 19.43], [-2.97, 3.3, 19.76], [-3.11, 0.17, 20.71], [-0.94, 4.79, 21.39], [-0.93, 2.6, 21.49], [-2.93, 4.06, 22.64], [-2.67, 1.67, 22.74], [-0.92, 0.62, 21.78], [-10.53, 6.11, 6.55], [-8.62, 4.75, 6.94], [-8.62, 2.34, 7.0], [-10.54, 4.01, 8.18], [-10.53, 1.61, 8.34], [-8.62, 6.15, 8.97], [-8.62, 3.0, 9.97], [-10.54, 4.8, 10.44], [-10.54, 0.93, 10.71], [-8.62, 5.4, 11.74], [-8.62, 1.51, 12.04], [-10.54, 3.33, 12.52], [-10.54, 0.17, 13.57], [-8.62, 4.67, 14.04], [-8.62, 2.24, 14.35], [-10.54, 4.08, 15.38], [-10.54, 1.65, 15.68], [-8.62, 6.15, 16.16], [-8.62, 2.99, 17.21], [-10.54, 4.81, 17.69], [-10.54, 0.92, 17.99], [-8.6, 5.41, 18.92], [-8.62, 1.52, 19.3], [-10.45, 3.33, 19.69], [-10.33, 0.22, 20.66], [-8.65, 4.71, 21.21], [-8.71, 2.26, 21.62], [-10.4, 4.11, 22.56], [-10.74, 1.73, 22.83], [-9.13, 0.31, 23.87], [-3.28, 0.3, 43.85], [-4.33, 3.45, 43.85], [-0.19, 3.45, 42.55], [-1.67, 0.29, 42.55], [-10.18, 0.29, 42.76], [-3.17, 3.45, 42.76], [-11.33, 5.46, 42.77], [-2.03, 4.61, 42.76], [-11.32, 1.45, 42.76], [-2.03, 2.3, 42.76], [-4.07, 3.46, 41.38], [-3.55, 0.29, 41.38], [-0.59, 3.46, 40.51], [-1.27, 0.29, 40.51], [-3.13, 0.29, 39.29], [-10.23, 3.45, 39.29], [-1.61, 3.45, 39.27], [-0.26, 0.29, 39.27], [-2.67, 2.27, 39.28], [-10.69, 1.48, 39.28], [-2.67, 4.64, 39.28], [-10.69, 5.43, 39.28], [-1.24, 0.3, 38.03], [-0.62, 3.45, 38.02], [-3.5, 0.3, 37.19], [-4.12, 3.45, 37.19], [-0.24, 3.45, 35.93], [-1.63, 0.29, 35.93], [-10.23, 0.3, 35.93], [-3.13, 3.45, 35.93], [-11.29, 5.42, 35.94], [-2.07, 4.64, 35.93], [-11.29, 1.48, 35.93], [-2.07, 2.27, 35.93], [-4.12, 3.46, 34.68], [-3.49, 0.29, 34.68], [-0.62, 3.46, 33.84], [-1.24, 0.29, 33.84], [-3.11, 0.29, 32.59], [-10.25, 3.45, 32.59], [-1.61, 3.45, 32.59], [-0.26, 0.29, 32.59], [-2.66, 2.27, 32.59], [-10.69, 1.49, 32.59], [-2.67, 4.64, 32.59], [-10.69, 5.42, 32.59], [-1.24, 0.3, 31.34], [-0.62, 3.45, 31.34], [-3.5, 0.3, 30.5], [-4.12, 3.45, 30.5], [-0.24, 3.45, 29.27], [-1.6, 0.3, 29.26], [-10.21, 0.3, 29.23], [-3.1, 3.45, 29.29], [-11.27, 5.42, 29.18], [-2.04, 4.64, 29.23], [-11.28, 1.48, 29.24], [-2.04, 2.27, 29.27], [-4.09, 3.42, 28.04], [-3.41, 0.3, 28.02], [-0.64, 3.37, 27.08], [-1.19, 0.39, 27.08], [-3.05, 0.29, 25.93], [-10.22, 3.47, 26.01], [-1.51, 3.44, 25.71], [-0.24, 0.31, 25.79], [-2.69, 2.31, 25.48], [-10.6, 1.47, 25.68], [-2.61, 4.62, 25.81], [-10.64, 5.44, 25.87], [-1.26, 0.33, 24.56], [-0.38, 3.41, 24.58], [-9.03, 0.3, 43.85], [-10.07, 3.45, 43.85], [-5.94, 3.45, 42.55], [-7.42, 0.29, 42.55], [-4.44, 0.29, 42.76], [-8.92, 3.45, 42.76], [-5.58, 5.46, 42.77], [-7.78, 4.61, 42.76], [-5.58, 1.45, 42.76], [-7.78, 2.3, 42.76], [-9.81, 3.46, 41.38], [-9.29, 0.29, 41.38], [-6.34, 3.46, 40.51], [-7.02, 0.29, 40.51], [-8.88, 0.29, 39.29], [-4.48, 3.45, 39.29], [-7.35, 3.45, 39.27], [-6.01, 0.29, 39.27], [-8.41, 2.27, 39.28], [-4.95, 1.48, 39.28], [-8.41, 4.64, 39.28], [-4.95, 5.43, 39.28], [-6.99, 0.3, 38.03], [-6.37, 3.45, 38.02], [-9.24, 0.3, 37.19], [-9.86, 3.45, 37.19], [-5.98, 3.45, 35.93], [-7.37, 0.29, 35.93], [-4.48, 0.3, 35.93], [-8.88, 3.45, 35.93], [-5.54, 5.42, 35.94], [-7.82, 4.64, 35.93], [-5.54, 1.48, 35.93], [-7.82, 2.27, 35.93], [-9.86, 3.46, 34.68], [-9.24, 0.29, 34.68], [-6.37, 3.46, 33.84], [-6.99, 0.29, 33.84], [-8.86, 0.29, 32.59], [-4.5, 3.45, 32.59], [-7.35, 3.45, 32.59], [-6.0, 0.29, 32.59], [-8.41, 2.27, 32.59], [-4.95, 1.49, 32.59], [-8.41, 4.64, 32.59], [-4.95, 5.42, 32.59], [-6.99, 0.3, 31.34], [-6.37, 3.45, 31.34], [-9.24, 0.3, 30.5], [-9.86, 3.45, 30.5], [-5.99, 3.45, 29.28], [-7.36, 0.3, 29.26], [-4.46, 0.29, 29.24], [-8.86, 3.45, 29.27], [-5.53, 5.43, 29.2], [-7.82, 4.65, 29.23], [-5.53, 1.48, 29.22], [-7.8, 2.27, 29.27], [-9.85, 3.42, 28.01], [-9.23, 0.34, 27.96], [-6.4, 3.44, 27.17], [-7.01, 0.33, 27.17], [-8.76, 0.29, 25.85], [-4.45, 3.46, 26.06], [-7.24, 3.46, 25.79], [-5.94, 0.29, 25.97], [-8.37, 2.31, 25.59], [-4.86, 1.47, 26.08], [-8.37, 4.62, 25.77], [-4.88, 5.42, 26.08], [-6.9, 0.27, 24.7], [-6.06, 3.39, 24.7]], "relaxed_positions_A": [[-6.7, 6.11, 6.55], [-4.79, 4.75, 6.94], [-4.79, 2.34, 7.0], [-6.71, 4.01, 8.18], [-6.7, 1.61, 8.34], [-4.79, 6.15, 8.97], [-4.79, 3.0, 9.97], [-6.7, 4.8, 10.44], [-6.7, 0.93, 10.71], [-4.79, 5.4, 11.74], [-4.79, 1.51, 12.04], [-6.7, 3.33, 12.52], [-6.7, 0.17, 13.57], [-4.79, 4.67, 14.04], [-4.79, 2.24, 14.35], [-6.7, 4.08, 15.38], [-6.7, 1.65, 15.68], [-4.79, 6.15, 16.16], [-4.79, 2.99, 17.21], [-6.7, 4.81, 17.69], [-6.7, 0.92, 17.99], [-4.81, 5.37, 19.01], [-4.8, 1.49, 19.3], [-6.7, 3.29, 19.8], [-6.7, 0.22, 20.83], [-4.8, 4.65, 21.29], [-4.76, 2.2, 21.69], [-6.78, 4.16, 22.42], [-6.77, 1.79, 22.83], [-3.88, 0.28, 24.16], [-2.87, 6.11, 6.55], [-0.96, 4.75, 6.94], [-0.96, 2.34, 7.0], [-2.87, 4.01, 8.18], [-2.87, 1.61, 8.34], [-0.96, 6.15, 8.97], [-0.96, 3.0, 9.97], [-2.87, 4.8, 10.44], [-2.87, 0.93, 10.71], [-0.96, 5.4, 11.74], [-0.96, 1.51, 12.04], [-2.87, 3.33, 12.52], [-2.87, 0.17, 13.57], [-0.96, 4.67, 14.04], [-0.96, 2.24, 14.35], [-2.87, 4.08, 15.38], [-2.87, 1.65, 15.68], [-0.96, 6.15, 16.16], [-0.96, 2.99, 17.21], [-2.87, 4.81, 17.69], [-2.87, 0.92, 17.99], [-0.96, 5.39, 19.05], [-0.94, 1.51, 19.39], [-2.94, 3.3, 19.86], [-3.11, 0.16, 20.77], [-0.93, 4.78, 21.37], [-0.92, 2.6, 21.53], [-2.97, 4.09, 22.81], [-2.67, 1.68, 22.72], [-0.91, 0.6, 21.85], [-10.53, 6.11, 6.55], [-8.62, 4.75, 6.94], [-8.62, 2.34, 7.0], [-10.54, 4.01, 8.18], [-10.53, 1.61, 8.34], [-8.62, 6.15, 8.97], [-8.62, 3.0, 9.97], [-10.54, 4.8, 10.44], [-10.54, 0.93, 10.71], [-8.62, 5.4, 11.74], [-8.62, 1.51, 12.04], [-10.54, 3.33, 12.52], [-10.54, 0.17, 13.57], [-8.62, 4.67, 14.04], [-8.62, 2.24, 14.35], [-10.54, 4.08, 15.38], [-10.54, 1.65, 15.68], [-8.62, 6.15, 16.16], [-8.62, 2.99, 17.21], [-10.54, 4.81, 17.69], [-10.54, 0.92, 17.99], [-8.6, 5.41, 18.95], [-8.62, 1.51, 19.28], [-10.47, 3.34, 19.79], [-10.31, 0.22, 20.73], [-8.63, 4.7, 21.21], [-8.7, 2.25, 21.62], [-10.31, 4.13, 22.74], [-10.71, 1.73, 22.79], [-9.16, 0.31, 23.93], [-3.3, 0.31, 43.88], [-4.34, 3.46, 43.88], [-0.2, 3.46, 42.58], [-1.68, 0.3, 42.58], [-10.19, 0.3, 42.8], [-3.18, 3.46, 42.8], [-11.34, 5.47, 42.8], [-2.04, 4.62, 42.8], [-11.33, 1.46, 42.79], [-2.04, 2.31, 42.79], [-4.08, 3.47, 41.42], [-3.56, 0.3, 41.42], [-0.6, 3.47, 40.54], [-1.28, 0.3, 40.54], [-3.14, 0.31, 39.33], [-10.24, 3.47, 39.32], [-1.62, 3.46, 39.3], [-0.27, 0.3, 39.3], [-2.68, 2.28, 39.31], [-10.7, 1.49, 39.31], [-2.68, 4.65, 39.31], [-10.7, 5.44, 39.31], [-1.25, 0.31, 38.06], [-0.63, 3.46, 38.06], [-3.51, 0.31, 37.22], [-4.13, 3.46, 37.22], [-0.25, 3.46, 35.97], [-1.64, 0.31, 35.97], [-10.24, 0.31, 35.97], [-3.14, 3.46, 35.97], [-11.3, 5.44, 35.97], [-2.08, 4.66, 35.97], [-11.3, 1.49, 35.96], [-2.08, 2.28, 35.96], [-4.13, 3.47, 34.71], [-3.51, 0.3, 34.71], [-0.63, 3.47, 33.87], [-1.25, 0.3, 33.87], [-3.12, 0.31, 32.62], [-10.26, 3.46, 32.62], [-1.62, 3.47, 32.62], [-0.27, 0.31, 32.62], [-2.68, 2.28, 32.63], [-10.7, 1.5, 32.62], [-2.68, 4.65, 32.62], [-10.7, 5.44, 32.62], [-1.25, 0.31, 31.37], [-0.63, 3.46, 31.37], [-3.51, 0.31, 30.53], [-4.13, 3.46, 30.53], [-0.25, 3.46, 29.27], [-1.61, 0.31, 29.27], [-10.22, 0.31, 29.26], [-3.12, 3.47, 29.31], [-11.28, 5.43, 29.24], [-2.06, 4.65, 29.27], [-11.29, 1.49, 29.29], [-2.06, 2.28, 29.3], [-4.12, 3.45, 28.06], [-3.42, 0.31, 28.07], [-0.65, 3.39, 27.13], [-1.19, 0.39, 27.15], [-3.06, 0.3, 25.94], [-10.22, 3.49, 26.0], [-1.52, 3.45, 25.75], [-0.24, 0.33, 25.84], [-2.69, 2.33, 25.55], [-10.61, 1.49, 25.76], [-2.62, 4.64, 25.87], [-10.65, 5.46, 25.92], [-1.28, 0.35, 24.63], [-0.38, 3.42, 24.64], [-9.04, 0.31, 43.88], [-10.08, 3.46, 43.88], [-5.95, 3.46, 42.58], [-7.43, 0.3, 42.58], [-4.45, 0.3, 42.8], [-8.93, 3.46, 42.8], [-5.59, 5.47, 42.8], [-7.79, 4.62, 42.8], [-5.59, 1.46, 42.79], [-7.79, 2.31, 42.79], [-9.82, 3.47, 41.42], [-9.3, 0.3, 41.42], [-6.35, 3.47, 40.54], [-7.03, 0.3, 40.54], [-8.89, 0.31, 39.33], [-4.49, 3.47, 39.32], [-7.36, 3.46, 39.3], [-6.02, 0.3, 39.3], [-8.42, 2.28, 39.31], [-4.96, 1.49, 39.31], [-8.42, 4.65, 39.31], [-4.96, 5.44, 39.31], [-7.0, 0.31, 38.06], [-6.38, 3.46, 38.06], [-9.25, 0.31, 37.22], [-9.87, 3.46, 37.22], [-5.99, 3.46, 35.97], [-7.38, 0.31, 35.97], [-4.49, 0.31, 35.97], [-8.89, 3.46, 35.97], [-5.55, 5.44, 35.97], [-7.83, 4.66, 35.97], [-5.55, 1.49, 35.96], [-7.83, 2.28, 35.96], [-9.88, 3.47, 34.71], [-9.25, 0.3, 34.71], [-6.38, 3.47, 33.87], [-7.0, 0.3, 33.87], [-8.87, 0.31, 32.62], [-4.51, 3.46, 32.62], [-7.36, 3.47, 32.62], [-6.01, 0.31, 32.62], [-8.42, 2.28, 32.63], [-4.96, 1.5, 32.62], [-8.42, 4.65, 32.62], [-4.96, 5.44, 32.62], [-7.0, 0.31, 31.37], [-6.38, 3.46, 31.37], [-9.25, 0.31, 30.53], [-9.87, 3.46, 30.53], [-6.0, 3.46, 29.28], [-7.38, 0.31, 29.27], [-4.47, 0.31, 29.27], [-8.88, 3.47, 29.29], [-5.54, 5.44, 29.25], [-7.83, 4.66, 29.28], [-5.54, 1.49, 29.26], [-7.82, 2.29, 29.31], [-9.87, 3.44, 28.03], [-9.23, 0.35, 28.01], [-6.43, 3.46, 27.2], [-7.01, 0.33, 27.21], [-8.77, 0.31, 25.86], [-4.45, 3.47, 26.05], [-7.25, 3.48, 25.81], [-5.94, 0.31, 26.01], [-8.39, 2.33, 25.62], [-4.86, 1.48, 26.16], [-8.38, 4.64, 25.78], [-4.89, 5.43, 26.12], [-6.9, 0.32, 24.74], [-6.06, 3.39, 24.74]], "largest_force_eV_per_A": 0.074}, "notes_on_the_results": {"warnings": ["In the slab of HfSiO₄, the elements' potentials have shifted from the bulk's by amounts that differ by 0.47 eV, and their mean places its edges.", "The joined cell has rearranged, moving an atom of H in SrH₂ by 1.8 Å, and another search could end elsewhere.", "The crystals have begun to react or mix, and the values include that. These atoms have lost at least half of their shortest bonds to their own crystal, and are bonded to the other: 1 H of SrH₂ (from Sr to Hf)."]}, "run_times": ["structure search with the learned potential PET-MAD and D3 (234 atoms): 867 s on 16 vCPUs (AMD EPYC).", "r²SCAN+rVV10 potentials and edges of a bulk crystal in our DFT code, 2 runs (12 atoms): 6 to 7 s each on 16 vCPUs (AMD EPYC, Intel Xeon).", "HSE06 band edges of a bulk crystal in our DFT code, 2 runs (12 atoms): 5 to 29 s each on 16 vCPUs (AMD EPYC, Intel Xeon).", "r²SCAN+rVV10 relaxation of a slab in our DFT code, 3 runs (90 to 234 atoms): 121 to 1,794 s each on 16 vCPUs (Intel Xeon).", "r²SCAN+rVV10 single point of a slab in our DFT code, 3 runs (90 to 234 atoms): 33 to 286 s each on 16 vCPUs (Intel Xeon)."]}